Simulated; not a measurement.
{"formula": "Fr2NaSbBr6", "space_group": "Fm-3m", "property": "Bader charges", "method": {"name": "r²SCAN+rVV10, with Bader's analysis of the density", "program": "our DFT code", "known_error": "In our tests on over 100 crystals, our DFT code's and VASP's mean charges of an element differed by 0.01 e in the median, and by about 0.3 e at most, in perchlorates, where our DFT code's match a calculation with all the electrons."}, "notes": ["A Bader charge is not an oxidation state: in a salt it's usually smaller, and in an alloy it also counts how the atoms share the space.", "Our own script averages the atoms' charges, and gives any maximum of the density on a bond between two like atoms of a non-metal or metalloid to those atoms.", "The values leave out spin–orbit coupling.", "The remaining notes are on the crystal's structure and ground state.", "Nearly all the compounds of Fr from which the hull is built are copies of like elements' compounds, so a missing competing phase is likelier than usual.", "The gap of a halide in r²SCAN+rVV10 is typically 25 to 35% too narrow, by our tests."], "structure": {"cell": {"a": 11.287}, "sites": [["Fr", "8c", 0.25, 0.25, 0.25], ["Na", "4a", 0, 0, 0], ["Sb", "4b", 0.5, 0.5, 0.5], ["Br", "24e", 0.2531, 0, 0]], "relaxed_in": "r²SCAN+rVV10", "starting_structure": "a guess, made by putting other elements into another crystal's structure, with its cell estimated from like compounds, by learned potentials and a fit to DFT's volumes"}, "values": {"mean_charges_e": {"Fr": 0.87, "Na": 0.87, "Sb": 1.47, "Br": -0.68}, "mean_basin_volumes_Å3": {"Fr": 44.8, "Na": 9.0, "Sb": 19.6, "Br": 40.2}}, "ground_state": {"method": "r²SCAN+rVV10", "program": "our DFT code", "energy_above_hull_meV_per_atom": 10, "magnetic_order": "none"}, "run_times": {"this_property": ["Our DFT code, r²SCAN+rVV10 single point with Bader charges (10 atoms, 5×5×5 k-mesh): 42 s on 4 vCPUs (Intel Xeon)."]}}